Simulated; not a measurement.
{"material": "Fm-3m Pt(100) on P-4m2 InGaSb₂(001) [zincblende (100)]", "family": "metals on semiconductors and insulators", "design": {"substrate": "InGaSb2", "film": "Pt", "fit": 1}, "method": "One abrupt interface between two stoichiometric slabs in vacuum, at 0 K, with the film strained to the substrate. Indices are on the axes of each space group's standard setting. Each crystal was relaxed beforehand in r²SCAN+rVV10 in VASP. The learned potential PET-MAD ranked its faces and endings, and with D3 chose the arrangement, and but for magnetic metals and some other magnets set the film's thinning and inner displacements and each slab's far face, which DFT holds as they are. r²SCAN+rVV10 in our DFT code (PAW, 480 eV, dipole correction) relaxed up to 6 Å on each side of the interface, and the same atoms of each slab alone, for up to three pairs of endings. The values are those of the pair with the highest work of separation less the cost of its two cuts, which is the potential's less what the bare slabs gain in DFT. Band edges are those of the unstrained bulk crystals in HSE06, plus any spin–orbit shift from r²SCAN in VASP, lined up by the atoms' potentials in each slab's middle, and followed to the interface along any field there.", "check_against_measurements": {"summary": "The barriers were compared with published measurements on 249 pairs, whatever face was measured and with a pair's two barriers related by its measured gap, and were 0.45 eV off for electrons and 0.53 for holes (root mean square), with the largest misses on wide gaps. Their differences between two substrates under one metal beat predicting none, though for electrons only narrowly without the gaps of over 5 eV, but those between two metals on one substrate didn't: they were 0.44 eV off against 0.38, though 70% of those measured at 0.2 eV or more had the right sign. The works were compared with those of 62 pairs, mostly from liquid drops on ceramics or glass and then raised by 28% (the median by which the solid metals' calculated surface energies exceed their liquids' measured surface tensions), and were 0.76 J/m² too high on average, most of all on nitrides, SiC and diamond, and their differences were worse than predicting none (1.04 against 0.54 J/m²). The dipole is unchecked. Where two metals' barriers were calculated to differ by 0.65 eV or more, the measured difference was typically a third of that, so a ranking of metals is the calculation's, and may not hold in real contacts. The 25 electron barriers that were calculated at 0.6 eV or less, with 1.5 eV or more for holes, were 0.5 eV too low on average. About a fifth of the library was added after this comparison: most of its magnets, ordered alloys and semimetals, every crystal of over 24 atoms, and those with Pr, Nd or a noble gas. Eleven electron barriers with those metals, seven of them Cr's, were then 0.77 eV off, or 0.43 without Cr on BN, which was 2.2 eV too low. Three more were stopped unfinished.", "properties": {"electron barrier": {"bar": "missed, with an error in a change of substrate of 0.63 eV, against a bar of 0.40 and 1.31 for predicting no change", "least_change_taken_as_resolved": "0.65 eV"}, "hole barrier": {"bar": "missed, with an error in a change of substrate of 0.80 eV, against a bar of 0.40 and 1.71 for predicting no change", "least_change_taken_as_resolved": "0.8 eV"}}, "failed": {"a barrier's change between two metals on one substrate": "an error of 0.44 eV, against a bar of 0.40 and 0.38 for predicting no change", "work of separation": "an error in a change of 1.04 J/m², against a bar of 0.45 and 0.54 for predicting no change"}}, "warnings": ["Under this face, InGaSb₂'s ordered cell has planes with unlike shares of In and Ga, where a random alloy's are alike. So its bare levels and the values belong to this ordering and ending, and needn't be the alloy's.", "InGaSb₂ is a small ordered cell, which stands for a crystal whose mixed atoms are usually disordered. Its gap and band edges may differ from a random one's by a few tenths of an eV.", "Nothing tests how far the two crystals would react in time, or whether this interface could be grown. Other faces, endings or oxygen contents can give very different values."], "caution": "Some of these results are doubtful; see the notes after them.", "substrate": {"formula": "InGaSb2", "space_group": "P-4m2", "lattice_lengths_A": [4.445, 4.445, 6.388], "face": "(001)", "cells_in_the_ending": 2, "outer_planes_before_relaxing": "Ga, Sb₂ at 1.5 Å", "on_the_relaxed_bare_face": "each element's outermost atom lies at a depth of 0.0 Å for Sb, 0.0 Å for Ga and 1.8 Å for In", "hse06_gap_eV": 0.11, "r2scan_rvv10_gap_without_spin_orbit_coupling_eV": 0.06, "spin_orbit_coupling_included": true, "bare_ionisation_energy_eV": 4.37, "bare_electron_affinity_eV": 4.26}, "film": {"formula": "Pt", "space_group": "Fm-3m", "lattice_lengths_A": [3.935, 3.935, 3.935], "face": "(100)", "cells_in_the_ending": 1, "outer_planes_before_relaxing": "Pt, Pt at 2.0 Å", "note": "The lattice lengths are the unstrained crystal's, and the bare levels the strained film's.", "bare_work_function_eV": 5.82}, "fit": "5 cells of Pt(100) on 2 of InGaSb₂(001), with [031] along [110], in 39.5 Å² and 62 atoms; the film is strained by +1.0% and +1.0% in the plane and −1.6% along its normal", "values": {"electron_barrier_eV": 0.16, "hole_barrier_eV": -0.05, "work_of_separation_J_per_m2": 3.13, "shortest_distance_across_A": 2.48, "interface_dipole_eV": 1.41}, "standard_errors": {"electron_barrier_eV": 0.2, "hole_barrier_eV": 0.2, "interface_dipole_eV": 0.2}, "definitions": {"electron_barrier_eV": "The substrate's conduction edge less the Fermi level.", "hole_barrier_eV": "The Fermi level less the substrate's valence edge.", "work_of_separation_J_per_m2": "The energy to part the interface into two relaxed slabs, with the film still strained.", "shortest_distance_across_A": "The shortest distance between an atom of the substrate and one of the film.", "interface_dipole_eV": "How far joining raises the film's levels against the substrate's, from where a common vacuum level puts them.", "standard_errors": "Rough allowances for tied endings, a field in a slab, charge in r²SCAN's bands or a semimetal's gap on the k-mesh. They aren't statistical, and leave out the method's own error."}, "search": ["the learned potential PET-MAD, with D3's dispersion, relaxed 32 placings of 2 pairs of endings, and has a work of separation of 3.02 J/m² for this one", "InGaSb₂(001) is made neutral by a partly filled outer plane, and ends, before relaxing and in 2 cells of its face, in Ga, Sb₂ at 1.5 Å", "InGaSb₂'s indices are on its ordered cell's axes, and its (001) is the (100) face of its parent zincblende"], "other_endings": ["in the same DFT with InGaSb₂ ending in In, Sb₂ at 1.7 Å, which ranks 0.15 J/m² behind: electron barrier 0.15 eV, hole barrier −0.04 eV, dipole +1.66 eV and work of separation 3.02 J/m², with a bare ionisation energy of 4.11 eV for InGaSb₂ and Pt–Sb nearest across (its joined cell's furthest atom, of Sb, moved 2.08 Å; less sure, for charge in r²SCAN's own bands, a negative barrier, a rearranged joined cell and a rearranged bare slab)"], "bonding": "shortest distance across 2.48 Å (Pt–Ga, the film's atom first); contacts within 1.17 times their covalent radii and 0.7 Å of both atoms' shortest: Pt–Ga 10.1 per nm² at 2.48–2.59 Å, Pt–Sb 15.2 per nm² at 2.56–2.69 Å, Pt–In 2.5 per nm² at 2.89 Å", "structure": {"cell_A": [[4.445, 4.445, 0.0], [-4.445, 4.445, 0.0], [0.0, 0.0, 48.0]], "symbols": "Ga Sb Sb In In Sb Sb Ga Ga Sb Sb In In Sb Sb Ga Ga Sb Sb In In Sb Sb Ga Ga Sb Sb In In Sb Sb Ga Pt Pt Pt Pt Pt Pt Pt Pt Pt Pt Pt Pt Pt Pt Pt Pt Pt Pt Pt Pt Pt Pt Pt Pt Pt Pt Pt Pt Pt Pt", "substrate_atoms": 32, "positions_from_the_learned_potential_A": [[2.22, 2.22, 6.98], [2.22, 4.73, 6.99], [-2.22, 4.17, 6.99], [0.0, 0.0, 8.77], [-0.0, 4.45, 8.78], [-0.0, 6.67, 10.51], [0.01, 2.23, 10.51], [2.22, 2.22, 11.98], [-2.22, 2.22, 11.98], [2.22, 4.44, 13.46], [-2.22, 4.44, 13.46], [0.0, 0.0, 15.17], [0.0, 4.44, 15.17], [0.0, 6.67, 16.88], [0.0, 2.22, 16.88], [2.22, 2.22, 18.36], [-2.22, 2.22, 18.36], [2.22, 4.44, 19.85], [-2.22, 4.44, 19.85], [0.0, 0.0, 21.56], [0.0, 4.44, 21.56], [0.0, 6.67, 23.27], [0.0, 2.22, 23.27], [2.22, 2.22, 24.75], [-2.22, 2.22, 24.75], [2.45, 4.42, 26.2], [-2.3, 4.46, 26.27], [-4.35, 4.38, 28.31], [0.11, 4.84, 27.63], [2.34, 2.58, 29.6], [-0.74, 2.54, 29.2], [0.82, 6.14, 29.78], [-2.9, 4.43, 41.02], [0.65, 1.76, 39.14], [-2.9, 4.43, 37.21], [0.65, 1.76, 35.28], [-2.94, 4.45, 33.32], [0.62, 1.79, 31.38], [-0.24, 3.54, 41.02], [-1.13, 5.32, 39.14], [-0.24, 3.54, 37.21], [-1.12, 5.33, 35.29], [-0.24, 3.58, 33.37], [-1.08, 5.34, 31.36], [0.65, 6.21, 41.02], [-0.24, 7.98, 39.14], [0.65, 6.21, 37.21], [-0.24, 7.99, 35.29], [0.67, 6.25, 33.34], [-0.15, 8.13, 31.03], [3.32, 5.32, 41.02], [-2.01, 2.65, 39.14], [3.32, 5.32, 37.21], [-2.02, 2.66, 35.28], [3.33, 5.31, 33.34], [-2.03, 2.76, 31.39], [2.43, 2.65, 41.02], [1.54, 4.43, 39.14], [2.43, 2.65, 37.21], [1.55, 4.42, 35.29], [2.47, 2.66, 33.35], [1.6, 4.43, 31.4]], "relaxed_positions_A": [[2.22, 2.22, 6.98], [2.22, 4.73, 6.99], [-2.22, 4.17, 6.99], [0.0, 0.0, 8.77], [0.0, 4.45, 8.78], [-0.0, 6.67, 10.51], [0.01, 2.23, 10.51], [2.22, 2.22, 11.98], [-2.22, 2.22, 11.98], [2.22, 4.44, 13.46], [-2.22, 4.44, 13.46], [0.0, 0.0, 15.17], [0.0, 4.44, 15.17], [0.0, 6.67, 16.88], [0.0, 2.22, 16.88], [2.22, 2.22, 18.36], [-2.22, 2.22, 18.36], [2.22, 4.44, 19.85], [-2.22, 4.44, 19.85], [0.0, 0.0, 21.56], [0.0, 4.44, 21.56], [0.0, 6.67, 23.27], [0.0, 2.22, 23.27], [2.22, 2.22, 24.75], [-2.22, 2.22, 24.75], [2.47, 4.41, 26.2], [-2.3, 4.47, 26.27], [-4.34, 4.36, 28.33], [0.13, 4.84, 27.63], [2.33, 2.61, 29.63], [-0.73, 2.53, 29.19], [0.78, 6.15, 29.8], [-2.9, 4.46, 41.01], [0.65, 1.79, 39.13], [-2.9, 4.45, 37.2], [0.65, 1.79, 35.29], [-2.93, 4.47, 33.35], [0.62, 1.79, 31.4], [-0.23, 3.57, 41.01], [-1.12, 5.34, 39.13], [-0.24, 3.56, 37.2], [-1.12, 5.34, 35.29], [-0.25, 3.59, 33.38], [-1.1, 5.34, 31.39], [0.66, 6.23, 41.01], [-0.23, 8.01, 39.13], [0.65, 6.23, 37.2], [-0.23, 8.01, 35.3], [0.67, 6.26, 33.35], [-0.18, 8.13, 31.12], [3.32, 5.34, 41.01], [-2.01, 2.68, 39.13], [3.32, 5.34, 37.2], [-2.01, 2.68, 35.29], [3.35, 5.33, 33.36], [-2.04, 2.76, 31.38], [2.43, 2.68, 41.01], [1.54, 4.45, 39.13], [2.43, 2.68, 37.2], [1.55, 4.46, 35.29], [2.46, 2.68, 33.37], [1.58, 4.46, 31.43]], "largest_force_eV_per_A": 0.007}, "notes_on_the_results": {"known_limit": "Against measurements of liquid metals on crystals with a gap, this method's works of separation did worse than predicting no change. They are those of ideal, clean faces, and can be many times the measured ones, above all on diamond, SiC and nitrides. ", "warnings": ["InGaSb₂'s bare levels, and so the dipole, are those of its partly filled plane, and may be far from a real surface's. So may the line-up, where the crystals hardly bond.", "r²SCAN inverts InGaSb₂'s bands, at least with spin–orbit coupling, so its shifts are those of its p and s levels at Γ, which were told apart once beforehand. Its edges are less sure for that.", "The Fermi level has reached r²SCAN's own conduction band, whose carriers hold it back, so the barriers are less sure. The edges are read just behind the relaxed atoms.", "A negative barrier's size isn't reliable, since the edges were corrected after the charge had settled, and the k-mesh misses the band's extremum. It means that there is little or no barrier, and that the other is about the gap.", "The joined cell has rearranged, moving an atom of Sb in InGaSb₂ by 2.2 Å, and another search could end elsewhere.", "Alone, the slab of InGaSb₂ has rearranged, moving an atom of Ga by 1.4 Å. Its bare levels are that slab's, and the work is measured against it."]}, "run_times": ["structure search with the learned potential PET-MAD and D3 (62 atoms): 166 s on 16 vCPUs (AMD EPYC).", "r²SCAN+rVV10 potentials and edges of a bulk crystal in our DFT code (4 atoms): 4 s on 16 vCPUs (AMD EPYC).", "HSE06 band edges of a bulk crystal in our DFT code (4 atoms): 6 s on 16 vCPUs (AMD EPYC).", "r²SCAN+rVV10 relaxation of a slab in our DFT code, 5 runs (30 to 62 atoms): 40 to 311 s each on 16 vCPUs (AMD EPYC).", "r²SCAN+rVV10 single point of a slab in our DFT code, 5 runs (30 to 62 atoms): 32 to 206 s each on 16 vCPUs (AMD EPYC)."]}